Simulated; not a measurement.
{"material": "P4/mmm MnAl(001) on Fd-3m ZnFe₂O₄(100)", "family": "metals on semiconductors and insulators", "design": {"substrate": "ZnFe2O4", "film": "MnAl", "fit": 1}, "method": "Our DFT code. r²SCAN+rVV10 with PAW at 480 eV and a dipole correction, on two stoichiometric slabs that meet at one interface, in vacuum. A metal's slab is about 12 Å thick, and another's about 18 to 22 Å, or less in the densest crystals. The learned potential PET-MAD, with D3, thins the strained film, relaxes each slab's far face, and searches the placings of a few stored endings. It moves a magnetic metal, and some other magnets, only as a whole, and those thin as a usual metal does. For up to three pairs of endings, DFT then relaxes up to 6 Å on each side of the interface, with the rest of the film rigid, and the same atoms of each slab alone. The values are those of the pair with the highest work of separation less the cost of its two cuts, which is the potential's less what the bare slabs gain in DFT. Band edges are the unstrained bulk crystals' in HSE06, plus spin–orbit shifts from r²SCAN in VASP where an element is as heavy as Cu (in a magnet, only with Se, Br, Te or I). They are lined up by the atoms' potentials in each slab's middle, and followed to the interface along any field there. Where a metal's carriers enter r²SCAN's own bands, they are read just behind the relaxed atoms. The crystals were relaxed once beforehand in VASP's r²SCAN+rVV10, and PET-MAD ranked their faces.", "check_against_measurements": {"summary": "The barriers were compared with published measurements on 249 pairs, whatever face was measured and with a pair's two barriers related by its measured gap, and were 0.45 eV off for electrons and 0.53 for holes (root mean square), with the largest misses on wide gaps. Their differences between two substrates under one metal beat predicting none, though for electrons only narrowly without the gaps of over 5 eV, but those between two metals on one substrate didn't: they were 0.44 eV off against 0.38, though 70% of those measured at 0.2 eV or more had the right sign. The works were compared with those of 62 pairs, mostly from liquid drops on ceramics or glass and then raised by 28% (the median by which the solid metals' calculated surface energies exceed their liquids' measured surface tensions), and were 0.76 J/m² too high on average, most of all on nitrides, SiC and diamond, and their differences were worse than predicting none (1.04 against 0.54 J/m²). The dipole is unchecked. Where two metals' barriers were calculated to differ by 0.65 eV or more, the measured difference was typically a third of that, so a ranking of metals is the calculation's, and may not hold in real contacts. The 25 electron barriers that were calculated at 0.6 eV or less, with 1.5 eV or more for holes, were 0.5 eV too low on average. About a fifth of the library was added after this comparison: most of its magnets, ordered alloys and semimetals, every crystal of over 24 atoms, and those with Pr, Nd or a noble gas. Eleven electron barriers with those metals, seven of them Cr's, were then 0.77 eV off, or 0.43 without Cr on BN, which was 2.2 eV too low. Three more were stopped unfinished.", "properties": {"electron barrier": {"bar": "missed, with an error in a change of substrate of 0.63 eV, against a bar of 0.40 and 1.31 for predicting no change", "least_change_taken_as_resolved": "0.65 eV"}, "hole barrier": {"bar": "missed, with an error in a change of substrate of 0.80 eV, against a bar of 0.40 and 1.71 for predicting no change", "least_change_taken_as_resolved": "0.8 eV"}}, "failed": {"a barrier's change between two metals on one substrate": "an error of 0.44 eV, against a bar of 0.40 and 0.38 for predicting no change", "work of separation": "an error in a change of 1.04 J/m², against a bar of 0.45 and 0.54 for predicting no change"}}, "known_limit": "Against measurements of liquid metals on crystals with a gap, this method's works of separation did worse than predicting no change. They are those of ideal, clean faces, and can be many times the measured ones, above all on diamond, SiC and nitrides. Our DFT code often warns that a k-mesh, which is shifted off Γ, lacks the crystal's symmetry. For 107 bulk crystals with that warning, the HSE06 gaps were within 0.1 eV of VASP's. Its effect on the slabs is untested.", "no_result": "The electrons did not reach self-consistency.", "run_times": ["structure search with the learned potential PET-MAD and D3 (226 atoms): 736 s on 16 vCPUs (AMD EPYC).", "r²SCAN+rVV10 potentials and edges of a bulk crystal in our DFT code (14 atoms): 14 s on 16 vCPUs (AMD EPYC).", "HSE06 band edges of a bulk crystal in our DFT code (14 atoms): 39 s on 16 vCPUs (Intel Xeon).", "r²SCAN+rVV10 relaxation of a slab in our DFT code, 8 runs (72 to 226 atoms): 35 to 4,221 s each on 16 vCPUs (Intel Xeon).", "r²SCAN+rVV10 relaxation of a slab in our DFT code, with no result, 2 runs: 27,428 to 31,368 s each on 16 vCPUs (Intel Xeon).", "r²SCAN+rVV10 single point of a slab in our DFT code, 5 runs (72 to 226 atoms): 14 to 679 s each on 16 vCPUs (Intel Xeon)."]}